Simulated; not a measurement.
{"property": "local vibrational modes of a defect", "host": "cubic BN", "formula": "BN", "defect": "Mg on a site of B paired with an interstitial H", "symbol": "Mg_B–H_i", "charge": "0", "space_group_of_the_host": "F-43m", "series": ["Local modes of an interstitial H paired with another defect, in cubic BN", "Local modes of Mg_B–H_i in cubic BN, by charge", "Local modes of Mg_B–H_i(0) across hosts"], "method": "Every value is calculated by DFT, and not measured, in the plane-wave PAW program VASP 6.6.1, and is in the meta-GGA r²SCAN unless it's under another method's name. The cell has 96 sites, on the lattice of r²SCAN in our DFT code, with one mean-value k-point, a cutoff of 500 eV and the PAW files B_GW, H_GW, Mg and N_GW_new. Each run began with a rough one in PBEsol. The form and spin that it starts from were the lowest at this charge in HSE06, in a search of many sites, shapes and spins in our DFT code, on an earlier build, in which this charge is stable for some Fermi levels. That leaves out states whose carrier spreads into the host's bands. Such a search misses a lower form in about 4% of cases. r²SCAN relaxed that start, and moved the light atom (H#1) by ±0.02 Å along three axes. The other force constants began as the perfect supercell's in r²SCAN, with guessed springs for new bonds. Those that a local mode needs were then calculated, by further moves along it, until at least 95% of it lay along calculated moves. That analysis is by our own code. To compare methods, the screened hybrid HSE06 and the GGAs PBEsol and RPBE were each set to relax the defect in that cell, and to move it there along the highest of those modes, up to three (only the highest of a degenerate set), allowing for a small change in their shape. All keep that one lattice. Each method's own would change its values. A stretch's anharmonic levels solve Schrödinger's equation on r²SCAN's curve along that mode alone. That leaves out its coupling to bends, rotation and the neighbours' own motion, which matters most for H between two atoms or in a strong hydrogen bond. There is no dispersion term, spin–orbit coupling, temperature or zero-point expansion of the lattice.", "lab_check": "For modes of H, r²SCAN passed a check against 43 measured lines, mostly stretches, in Si, Ge, III–V and II–VI compounds and oxides. Taking the anharmonic fundamental where one is given, it was 3.3% off on average and 12% at worst, and its changes between defects in one host were 15% off, with the right sign in all 61 that were over 3%. Ten of those stretches have only a harmonic value, which was 5% too high on average. With the same anharmonic shifts, HSE06 was about 4% off (mostly too high), PBEsol 6% (mostly too low) and RPBE 3%. Over both H and heavier atoms, 45 isotope shifts were 4.6% off. Most of the measured lines were read in abstracts, reviews and tables, and no mode in a gap of the host's bands was among them.", "known_error": "In 95 defects in oxides, nitrides and other crystals with wide gaps, a cell of about twice this size changed local modes by 0.5% on average and 2.6% at most, but for one that relaxed otherwise. A 2×2×2 k-mesh changed those of about 120 defects by 0.2% on average and 3% at most. Harder PAW files at 950 eV changed 115 defects' modes by 0.5% on average and 7% at most. Moving every atom changed three defects' by at most 0.2%. A mode near a band's edge can count as local in one cell and not in another, and one can be missed if it's weakly localised, above all in a gap, or if it lies mostly on a displaced neighbour. Under 1,000 cm⁻¹ HSE06's values, which come from its forces, are now and then rough. ", "definitions": "A local mode here lies outside the perfect crystal's phonon bands (over 1% above their top, or in a gap and 2.5% clear of them), and has at least 30% of its kinetic energy on the light atoms and their neighbours. The defect's other atoms may have modes of their own, which are given apart, and only where they were calculated and lie over 2% above the bands. The point group is that of the atoms within about 3 Å of the defect, to 0.05 Å. Modes that it makes degenerate are given as one, at their mean, since the cell's shape and its k-points can split them, and can lower the point group too. Wavenumbers are harmonic unless they're called anharmonic, and are for each element's commonest isotope. Whether a mode shows in infrared absorption or Raman scattering isn't calculated. A light atom's force constants and own wavenumbers are with every other atom held, along its three principal axes, and aren't lines of a spectrum. Its quartiles are those of the wavenumbers among which its kinetic energy along that axis is shared once all atoms move. Inside the host's bands these are rough, since they rest mostly on the perfect crystal's force constants, and are no sharp lines. A small v is a vacancy.", "structure_in_r²SCAN": {"shape": "One H lies between the sites, with 1 N at 0.99 Å. One Mg lies on a 4-fold site of B, with 4 N at 1.82 to 1.83 Å. Those two atoms are 2.82 Å apart.", "point_group": "within 0.15 Å of C3v", "atoms_Å": {"H#1": "0.000 0.000 0.000", "N#2": "-0.568 0.572 0.573", "Mg#3": "-1.632 1.623 1.629", "N#4": "-0.765 -1.088 -1.080"}, "largest_force_left_eV/Å": 0.005}, "electrons_in_r²SCAN": {"net_spin_μB": 0, "least_gap_within_one_spin_at_the_k_point_eV": 5.35, "energies_of_other_net_spins_above_it_unrelaxed_eV": {"2 μB": 5.37}}, "top_of_the_host's_phonon_bands_in_r²SCAN": "1312 cm⁻¹, from the force constants of a perfect cell of 216 sites. Those lack the long-range field of the longest longitudinal optical waves, which may lie higher, or in a gap. Without that field a gap among the optical bands can also close, and a mode in it then isn't listed.", "local_modes": [{"r²SCAN_wavenumber_cm⁻¹": 3617, "degeneracy": 1, "lies": "176% above the host's phonon bands", "motion": "It mainly stretches N#2–H#1.", "shares_of_its_kinetic_energy": {"H#1": 0.94, "N#2": 0.06}, "moves_for_a_longest_of_1": {"H#1": "0.58 -0.58 -0.58", "N#2": "-0.04 0.04 0.04"}, "changes_of_bonds_with_those_moves": {"H#1–N#2": 1.07}, "direction_of_H#1's_move": "0° from a ⟨111⟩ direction", "isotopes_in_r²SCAN": [{"change": "D in place of H at H#1", "wavenumber_cm⁻¹": 2639, "shift_cm⁻¹": -977.2, "ratio_of_H's_to_D's": 1.37}, {"change": "¹⁵N in place of ¹⁴N at N#2", "wavenumber_cm⁻¹": 3610, "shift_cm⁻¹": -7.1}], "anharmonic_in_r²SCAN": {"fundamental_cm⁻¹": 3412, "change_from_the_harmonic_%": -5.6, "first_overtone_cm⁻¹": 6604, "fundamental_with_D_cm⁻¹": 2532, "ratio_of_H's_to_D's": 1.348, "change_in_N#2–H#1_in_Å_and_energy_in_eV": ["-0.253 2.829", "-0.127 0.497", "0.000 0.000", "0.127 0.271", "0.253 0.813", "0.380 1.377", "0.506 1.853"]}, "by_method_cm⁻¹": {"r²SCAN": 3617, "HSE06": 3596, "PBEsol": 3364, "RPBE": 3475}, "methods'_range_as_%_of_their_mean": 7.2}], "light_atoms_in_r²SCAN": [{"atom": "H#1", "neighbours_Å": {"N#2": 0.989}, "nearest_N_O_or_F_that_it_faces": "N#4, at 1.71 Å from it and 2.35 Å from N#2, with an angle of 118° at the H", "principal_axes": [{"axis": "-0.58 0.58 0.58", "force_constant_eV/Å²": 45.7, "own_wavenumber_cm⁻¹": 3511, "quartiles_cm⁻¹": [3620, 3620, 3620]}, {"axis": "-0.13 -0.76 0.63", "force_constant_eV/Å²": 4.27, "own_wavenumber_cm⁻¹": 1073, "quartiles_cm⁻¹": [790, 1120, 1300]}, {"axis": "0.81 0.29 0.52", "force_constant_eV/Å²": 4.19, "own_wavenumber_cm⁻¹": 1064, "quartiles_cm⁻¹": [780, 1110, 1290]}], "harmonic_zero_point_energy_saved_by_D_meV": 99}], "bonds_by_method_Å": {"H#1–N#2": {"r²SCAN": 0.989, "HSE06": 0.993, "PBEsol": 1.012, "RPBE": 1.0}, "H#1···N#4": {"r²SCAN": 1.713, "HSE06": 1.708, "PBEsol": 1.698, "RPBE": 1.704}}, "host_crystal": {"primitive_cell_Å": ["1.8049 -1.8049 0.0000", "-1.8049 0.0000 -1.8049", "1.8049 1.8049 0.0000"], "supercell_matrices": {"96 sites": [[2, -2, 0], [4, 3, 3], [-2, 1, 3]]}}, "run_times": ["r²SCAN relaxation, force constants and local modes, in VASP, in the small cell (97 atoms): 983 s on 16 vCPUs (AMD EPYC).", "HSE06 relaxation and displacements, in VASP, in the small cell (97 atoms): 816 s on 16 vCPUs (AMD EPYC).", "PBEsol relaxation and displacements, in VASP, in the small cell (97 atoms): 104 s on 16 vCPUs (Intel Xeon).", "RPBE relaxation and displacements, in VASP, in the small cell (97 atoms): 182 s on 16 vCPUs (AMD EPYC).", "r²SCAN single point at another spin, in VASP, in the small cell (97 atoms): 111 s on 16 vCPUs (AMD EPYC)."]}